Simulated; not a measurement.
{"series": "Substitutional V at the 1/2⟨111⟩ edge dislocation in bcc elements", "what_changes": "the host", "about": "These values are gathered from the members' own records, and the series may have further members that aren't given here. A pair of members is compared in the methods that have both. The methods disagree on it if two put it in opposite orders, each by more than any stated margin, and it's otherwise too close to tell if one is within that margin. Signs are counted likewise. A percentage is null where the mean size is within the margin. Agreement between methods doesn't show that they're right.", "quantities": [{"quantity": "the binding energy at the best place found, in eV (positive for attraction)", "methods_and_checks": ["Plane-wave PAW DFT, on periodic arrays of dislocations 1 to 4 nm apart. PBEsol relaxed the structures, or RPBE those of Fe, Co and Ni, and the other methods are single points. This kind of calculation narrowly missed its check against measurements. r²SCAN gave 9 of 13 bindings within a factor of 1.5 (median error 18%), while H in Al, N in Fe, O in Ta and Ag in Al were 36 to 70% too weak. Differences between like cases had 13 of 16 signs right, but a median error of 53%, where 50% was allowed. That covers only the hosts Al, Fe, Ni, Cu, Ag, Ta and W."], "members": [{"member": "Nb", "note": "Its record lists doubts.", "PBEsol": 0.48, "r²SCAN": 0.39, "RPBE": 0.43}, {"member": "Mo", "PBEsol": 0.29, "r²SCAN": 0.31, "RPBE": 0.25}, {"member": "Ta", "PBEsol": 0.53, "r²SCAN": 0.47, "RPBE": 0.47}, {"member": "W", "PBEsol": 0.42, "r²SCAN": 0.46, "RPBE": 0.37}], "agreement": {"margin": 0.03, "all methods": {"on_each_member's_sign": {"agree": 4, "disagree": 0}, "on_each_pair's_order": {"agree": 4, "disagree": 1, "too_close_to_tell": 1}}, "r²SCAN against PBEsol": {"on_each_member's_sign": {"agree": 4, "disagree": 0}, "on_each_pair's_order": {"agree": 4, "disagree": 1, "too_close_to_tell": 1}, "mean_difference": -0.0225, "mean_absolute_difference_as_percent_of_the_mean_size": 12.2, "mean_absolute_difference_in_changes_between_members_as_percent_of_their_mean_size": 60.3}, "RPBE against PBEsol": {"on_each_member's_sign": {"agree": 4, "disagree": 0}, "on_each_pair's_order": {"agree": 6, "disagree": 0}, "mean_difference": -0.05, "mean_absolute_difference_as_percent_of_the_mean_size": 11.6, "mean_absolute_difference_in_changes_between_members_as_percent_of_their_mean_size": 7.7}}}]}